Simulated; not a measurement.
{"series": "Adsorption of compounds of Al on amorphous SiO₂ with 4.1 F per nm², beyond DFT", "what_changes": "the ligands", "about": "These values are gathered from the members' own records, and the series may have further members that aren't given here. A pair of members is compared in the methods that have both. The methods disagree on it if two put it in opposite orders, each by more than any stated margin, and it's otherwise too close to tell if one is within that margin. Signs are counted likewise. A percentage is null where the mean size is within the margin. Agreement between methods doesn't show that they're right.", "quantities": [{"quantity": "adsorption energy, in eV", "methods_and_checks": ["Plane-wave PAW DFT, with one adsorbate in a periodic slab's cell. A learned potential proposed the poses, r²SCAN+rVV10 relaxed the best, and the other functionals took its lowest structure, which they relaxed again on metals and left as it was elsewhere, so another form may be lower in them. Each value is for the lowest structure found in which the adsorbate stays whole, counted from the clean slab and the free adsorbate, and is negative for binding. A member that reacted in every start, or in effect in its lowest structure, is missing. Reactions weren't searched for and no barrier was calculated, so a member with no remark on a lower product may be only metastable too. Members can also differ in their cell, as each one's coverage shows, and unlike surfaces in their slab's thickness and in how fully they're ended. The methods beyond DFT are single points on r²SCAN+rVV10's structures. The RPA takes the whole slab and PBEsol's orbitals, and rSE adds renormalised single excitations. A CCSD(T)-corrected value is RPA+rSE's on the slab, or failing that r²SCAN+rVV10's, plus CCSD(T)'s difference from it on a capped cluster."], "members": [{"member": "AlCl3", "note": "0.7 per nm²; Al bonded to the surface's O at 1.97 Å; counted from a metastable form of the clean slab; counted from the monomer, though its vapour can be largely dimers; in r²SCAN+rVV10 its class is unchecked against measurements; in CCSD(T) its class is unchecked against measurements", "CCSD(T)-corrected": -0.81, "RPA+rSE": -0.82, "RPA": -0.7, "r²SCAN+rVV10": -0.89, "rev-vdW-DF2": -0.7, "RPBE-D3": -0.64, "HSE06-D3": -0.91, "ωB97M-V": -0.89}, {"member": "AlMe2Cl", "note": "0.7 per nm²; Al bonded to the surface's F at 2.13 Å, reaching below the outermost atoms; counted from a metastable form of the clean slab; counted from the monomer, though its vapour can be largely dimers; the search also met a lower product of a reaction, at -2.08 eV in r²SCAN+rVV10; in r²SCAN+rVV10 its class is unchecked against measurements; in CCSD(T) its class is unchecked against measurements", "CCSD(T)-corrected": -0.6, "RPA+rSE": -0.62, "RPA": -0.49, "r²SCAN+rVV10": -0.71, "rev-vdW-DF2": -0.55, "RPBE-D3": -0.48, "HSE06-D3": -0.73, "ωB97M-V": -0.73}, {"member": "AlMe3", "note": "0.7 per nm²; Al partly bonded to the surface's F at 2.26 Å, reaching below the outermost atoms; counted from a metastable form of the clean slab; counted from the monomer, though its vapour can be largely dimers; the search also met a lower product of a reaction, at -2.20 eV in r²SCAN+rVV10; in r²SCAN+rVV10 its class is unchecked against measurements; in CCSD(T) its class is unchecked against measurements", "CCSD(T)-corrected": -0.49, "RPA+rSE": -0.52, "RPA": -0.39, "r²SCAN+rVV10": -0.59, "rev-vdW-DF2": -0.47, "RPBE-D3": -0.43, "HSE06-D3": -0.63, "ωB97M-V": -0.61}], "agreement": {"margin": 0.05, "all methods": {"on_each_member's_sign": {"agree": 3, "disagree": 0}, "on_each_pair's_order": {"agree": 2, "disagree": 0, "too_close_to_tell": 1}}, "RPA+rSE against CCSD(T)-corrected": {"on_each_member's_sign": {"agree": 3, "disagree": 0}, "on_each_pair's_order": {"agree": 3, "disagree": 0}, "mean_difference": -0.02, "mean_absolute_difference_as_percent_of_the_mean_size": 3.2, "mean_absolute_difference_in_changes_between_members_as_percent_of_their_mean_size": 6.3}, "RPA against CCSD(T)-corrected": {"on_each_member's_sign": {"agree": 3, "disagree": 0}, "on_each_pair's_order": {"agree": 3, "disagree": 0}, "mean_difference": 0.107, "mean_absolute_difference_as_percent_of_the_mean_size": 16.8, "mean_absolute_difference_in_changes_between_members_as_percent_of_their_mean_size": 3.1}, "r²SCAN+rVV10 against CCSD(T)-corrected": {"on_each_member's_sign": {"agree": 3, "disagree": 0}, "on_each_pair's_order": {"agree": 3, "disagree": 0}, "mean_difference": -0.0967, "mean_absolute_difference_as_percent_of_the_mean_size": 15.3, "mean_absolute_difference_in_changes_between_members_as_percent_of_their_mean_size": 9.4}, "rev-vdW-DF2 against CCSD(T)-corrected": {"on_each_member's_sign": {"agree": 3, "disagree": 0}, "on_each_pair's_order": {"agree": 3, "disagree": 0}, "mean_difference": 0.06, "mean_absolute_difference_as_percent_of_the_mean_size": 9.5, "mean_absolute_difference_in_changes_between_members_as_percent_of_their_mean_size": 28.1}, "RPBE-D3 against CCSD(T)-corrected": {"on_each_member's_sign": {"agree": 3, "disagree": 0}, "on_each_pair's_order": {"agree": 2, "disagree": 0, "too_close_to_tell": 1}, "mean_difference": 0.117, "mean_absolute_difference_as_percent_of_the_mean_size": 18.4, "mean_absolute_difference_in_changes_between_members_as_percent_of_their_mean_size": 34.4}, "HSE06-D3 against CCSD(T)-corrected": {"on_each_member's_sign": {"agree": 3, "disagree": 0}, "on_each_pair's_order": {"agree": 3, "disagree": 0}, "mean_difference": -0.123, "mean_absolute_difference_as_percent_of_the_mean_size": 19.5, "mean_absolute_difference_in_changes_between_members_as_percent_of_their_mean_size": 12.5}, "ωB97M-V against CCSD(T)-corrected": {"on_each_member's_sign": {"agree": 3, "disagree": 0}, "on_each_pair's_order": {"agree": 3, "disagree": 0}, "mean_difference": -0.11, "mean_absolute_difference_as_percent_of_the_mean_size": 17.4, "mean_absolute_difference_in_changes_between_members_as_percent_of_their_mean_size": 15.6}}}]}